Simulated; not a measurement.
{"reaction": "HfH3I + H2 → HfH4 + HI", "what": "Hydrogenolysis in the gas: one H of H2 takes the place of I on Hf, and that leaves with the other.", "about": "One reaction of two uncharged molecules in the gas. The first is a precursor for atomic layer or chemical vapour deposition, a fragment of one or the product of its earlier exchanges, and the other a co-reactant, etchant, by-product or radical that it may meet. Such reactions run where doses overlap, and are only analogues of those on a surface. The reaction was listed by rule, so the same pair may react faster in another way, and its molecules may never have been made. Each is taken as a monomer, though some, such as BH3 and many of Al's, dimerise. Formulas show which atoms are joined, and no multiple bonds.", "method": {"program": "PySCF 2.15.1, in Gaussian basis sets with density fitting. Elements beyond Kr have scalar-relativistic core potentials, and lighter ones no relativity.", "search": "The learned potential OrbMol-v2 searched each molecule's shapes, conformers and spins. It sought the path from random guesses with the bonds half made, and by drawing the free molecules together, and followed each saddle down on both sides. Isomers of one complex are taken to interconvert freely.", "structures": "The lowest few forms of each molecule and the lowest path's saddles were relaxed in ωB97X-D3(BJ), in def2-TZVP with def2-SVP on C and H. So were that path's intermediates, and the reactants' complex and the deepest one where the potential binds them by over 34 kJ/mol, in one whole spin. That functional also gave the harmonic vibrations (by finite differences), the dipoles, the Mayer bond orders and the Hirshfeld charges, whose free atoms are spherical, spin-restricted Hartree–Fock ones.", "energies": "Single points on those structures in def2-TZVPD, with no counterpoise correction. ωB97M-V is the main method, and each molecule has the spin that is lowest in it. Open shells are unrestricted, and so is a singlet saddle, pair's complex or molecule with a partly filled d shell, where ωB97X-D3(BJ) finds that lower. Those states were tested for stability only in that functional, from which the others start. The d⁰ molecules of Cr, Ru and Os were tested too, unless a doubt says otherwise, but are taken as open shells only where all four functionals prefer that by 8 kJ/mol or more, since exact exchange favours it. Other singlet molecules are restricted and untested. r²SCAN has no exact exchange, and usually puts barriers too low. Spin–orbit coupling is left out, but for the levels of free O, OH and halogen atoms, which are from separate first-order PBE0 runs in our DFT code.", "CCSD(T)": "On restricted Hartree–Fock orbitals with a frozen core, in def2-TZVPP, plus MP2's change on going to def2-QZVPP. It isn't extrapolated to a complete basis. Transition metals' outer s and p shells, and the d shells of Ga to Br and In to I, are correlated in these valence bases with no counterpoise correction, which overbinds their saddles and complexes (by up to 26 kJ/mol, or 39%, in a few tests in MP2).", "thermal_terms": "Ideal gases at 1 bar, of rigid rotors with unscaled harmonic vibrations, each in one conformer. The entropy of modes under about 100 cm⁻¹ is damped by Grimme's formula. All the methods share these terms.", "rates": "Transition-state theory from the free reactants over each saddle, with Eckart's tunnelling. That is in series with their meeting, as hard spheres 5 Å across, and with the products' parting, by detailed balance with such a meeting (or for a single product, with its falling apart at kT/h). They're forward rates, in the limit of high pressure, with any complex in a steady state. An error of 10 kJ/mol changes one eightfold at 300 °C. The shared entropies' error can be tenfold too, and isn't in the spread."}, "known_errors": ["Against measurements on small molecules, ωB97M-V missed three of our five marks. Its reaction enthalpies are off by 7 kJ/mol on average (8%) in 27 cases with no transition metal, which passed, and by 20 (24%) in 14 with one, which missed. Its 16 rates of abstraction are off threefold on average, which passed. Its 12 other rates are off twentyfold, and their changes between like cases by 106%, which missed. The worst are its only two of transition metals: Ti(NMe2)4 with NH3 is ten million times too slow, for no known reason, and Fe(CO)4 with H2, which changes spin, 20,000 times too fast. Its 20 activation energies are off by 7 kJ/mol (42%), which missed. In that order CCSD(T), which lacks that Ti case, is off by 6%, 16%, elevenfold, eightfold and 21%. Four more cases have no calculated rate. Nearly all the rates are of silanes and germanes, and none is of Mo, W, Ru, Rh or Ir, nor of an exchange between centres, a silylation, an addition to an oxo or a transfer of O.", "In 47 random cases with a rate, most of them small, a separate search from other random starts gave one over ten times higher in 1 (2%), by 300,000 times, and over ten times lower in 2.", "DFT refines only the potential's lowest saddle for a stage, unless that fails. "], "molecules": {"HfH3I": {"spin": "singlet", "reacting_bonds": ["Hf–I 2.66 Å, order 1.17"], "charges_e": ["Hf +0.66"], "dipole_D": 0.13, "symmetry_number": 3}, "H2": {"spin": "singlet", "reacting_bonds": ["H–H 0.76 Å, order 1.00"], "dipole_D": 0.0, "symmetry_number": 2}, "HfH4": {"spin": "singlet", "reacting_bonds": ["Hf–H 1.85 Å, order 0.96"], "charges_e": ["Hf +0.76"], "dipole_D": 0.01, "symmetry_number": 12}, "HI": {"spin": "singlet", "reacting_bonds": ["H–I 1.61 Å, order 0.99"], "dipole_D": 0.51, "symmetry_number": 1}}, "reaction_enthalpy_at_298_K_kJ_mol": {"ωB97M-V": 185.8, "PW6B95-D3(BJ)": 194.6, "PBE0-D3(BJ)": 191.5, "r²SCAN-D4": 198.5, "CCSD(T)": 197.2, "range": "12.7 kJ/mol, 7% of their mean size", "signs": "agree"}, "of_which_zero_point_kJ_mol": -0.3, "reaction_entropy_at_298_K_J_mol_K": 8.9, "ωB97M-V_reaction_free_energy_at_1_bar_kJ_mol": {"100 °C": 182.6, "200 °C": 182.1, "300 °C": 181.7, "400 °C": 181.5}, "paths": [{"whole_spin": "singlet", "tries": 64, "path": "The lowest found. A lower one may exist.", "stages": [{"no_barrier": "On the potential the free products can fall together into the reactants' complex with no barrier. ωB97X-D3(BJ) single points at 19 places on that approach, from +1 to -235 kJ/mol over those molecules in their lowest spins, show none over 4 kJ/mol, though one between two of them wouldn't show, and that functional and basis tend to bind more than ωB97M-V does."}]}], "rates": {"no_saddle": "The methods enter only by the reaction's free energy, so their agreement says nothing of the rate's error.", "°C": [100, 200, 300, 400], "log10_rate_constant_cm3_per_molecule_and_s": {"ωB97M-V": [-35.2, -29.6, -26.1, -23.5], "PW6B95-D3(BJ)": [-36.4, -30.6, -26.9, -24.2], "PBE0-D3(BJ)": [-35.9, -30.3, -26.6, -24.0], "r²SCAN-D4": [-36.9, -31.0, -27.2, -24.5], "CCSD(T)": [-36.7, -30.9, -27.1, -24.4], "range": [1.7, 1.4, 1.1, 1.0]}, "ωB97M-V_log10_chance_per_collision": [-26.3, -20.9, -17.3, -14.9], "ωB97M-V_limited_at_300_°C_by": "the products' parting, so this is only a ceiling, and the need to line up can make the real rate far lower"}, "run_times": ["search over shapes, conformers and spins, with the learned potential OrbMol-v2, 4 runs (2 to 5 atoms): 7 to 16 s each on 4 vCPUs (AMD EPYC, Intel Xeon).", "ωB97X-D3(BJ) relaxations and vibrations, and single points in four functionals, in PySCF, 4 runs (2 to 5 atoms): 8 to 127 s each on 4 vCPUs (AMD EPYC, Intel Xeon).", "search for a reaction's path, with the learned potential OrbMol-v2 (7 atoms): 129 s on 16 vCPUs (AMD EPYC).", "ωB97X-D3(BJ) single points along a path, in PySCF (7 atoms): 108 s on 4 vCPUs (Intel Xeon).", "CCSD(T) in a triple-zeta basis, and MP2 in that and a quadruple-zeta one, in PySCF, 4 runs (2 to 5 atoms): 4 to 174 s each on 4 vCPUs (AMD EPYC, Intel Xeon)."]}